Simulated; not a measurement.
{"property": "energy of slip along a plane", "host": "GaAs", "host_structure": "wurtzite", "slip": "slip by 1/3[-1 2 -1 0] on (1 0 -1 0)", "series": ["The slip by 1/3[-1 2 -1 0] on (1 0 -1 0) in wurtzite crystals", "Slip in wurtzite GaAs"], "definition": "It's the generalised stacking-fault energy: the excess over the perfect crystal, for each unit of area, as the crystal above a plane slips on that below. Its highest value is the unstable fault energy, and isn't a dislocation's Peierls barrier. On the straight path the atoms and the cell relax only along the normal. Its second half mirrors its first. On the free path they also relax sideways, at right angles to the vector. No atom relaxes along the vector, and the plane keeps its smallest cell, so a lower route may exist. Where the plane has unlike gaps between its layers of atoms, the curve is for one of them, which the structure shows.", "method": "r²SCAN, with plane waves and PAW, in a leaning periodic cell of 24 atoms with no vacuum, and one slip plane in its 21 Å. The learned potential PET-MAD mapped 165 shifts, up to 1.4 Å to either side of the straight path. Its lowest route gave the free path's starts. The plane waves faded out smoothly about a cutoff of 390 eV, with Gaussian smearing of 0.05 eV, and energies are taken to zero width. It was relaxed on 7×4×1 (generalised) k-points, and its energy is on 12×7×1. The DFT code's search for lower electronic states ran on each final structure, and included magnetic ones. HSE06, PBEsol and LDA repeated the highest points as single points on r²SCAN's structures, at 300, 300 and 300 eV. The structures were scaled by 0.998 for PBEsol and 0.989 for LDA, which brings the pure host to that functional's own volume. HSE06 took the coarser mesh, and its energies add r²SCAN's change from that to the finer one. There is no spin–orbit coupling, and no vibration or temperature. Neighbours are listed out to 2.99 Å, or to 1.22 times the nearest one's distance if that is more.", "known_errors": "The energy of slip hasn't been checked against measurements. Cells half as long again moved six curves' tops by 0.3% on average. A search on a wider grid, with about four times the points, found no lower unbroken path for any of 20 curves drawn at random.", "geometry_r2SCAN": {"vector_in_the_printed_cells_ang": [-3.994, 0.0, 0.0], "its_length_ang": 3.994, "gap_between_the_atomic_planes_ang": 2.306}, "straight_path": {"highest_energy_mJ_per_m2": {"r2SCAN": 1288, "HSE06": 1281, "PBEsol": 1126, "LDA": 1184}, "agreement": "The methods agree on the sign. They span 162, or 13% of their mean size.", "its_share_of_the_vector": 0.5, "steepest_slope_r2SCAN_GPa": 10.87, "curve_r2SCAN": {"share_of_the_vector": [0.071, 0.143, 0.214, 0.286, 0.357, 0.429, 0.5], "energy_mJ_per_m2": [41.5, 166, 372, 648, 954, 1199, 1288], "restoring_stress_GPa": [2.91, 5.82, 8.57, 10.58, 10.31, 6.2, 0.0], "expansion_along_the_normal_ang": [0.0, 0.0, 0.02, 0.05, 0.12, 0.2, 0.25], "gap_on_the_mesh_eV": [1.47, 1.36, 1.09, 0.8, 0.57, 0.52, 0.52], "shortest_distance_across_the_plane_ang": ["As–Ga 2.46", "As–Ga 2.48", "Ga–As 2.53", "Ga–As 2.62", "Ga–As 2.76", "Ga–As 2.98", "Ga–As 3.21"]}, "at_the_highest_point_r2SCAN": {"on_the_coarser_mesh_mJ_per_m2": 1296, "nearest_inequivalent_atoms": [{"element": "Ga", "height_ang": -1.45, "neighbours_ang": "2 As at 2.448, 1 As at 2.477", "bader_charge_e": 0.76}, {"element": "As", "height_ang": -1.19, "neighbours_ang": "1 Ga at 2.477, 2 Ga at 2.519", "bader_charge_e": -0.78}, {"element": "As", "height_ang": 0.92, "neighbours_ang": "1 Ga at 2.477, 2 Ga at 2.519", "bader_charge_e": -0.78}, {"element": "Ga", "height_ang": 1.19, "neighbours_ang": "2 As at 2.448, 1 As at 2.477", "bader_charge_e": 0.76}, {"element": "Ga", "height_ang": 2.21, "neighbours_ang": "1 As at 2.466, 1 As at 2.487, 2 As at 2.519", "bader_charge_e": 0.74}, {"element": "As", "height_ang": 2.33, "neighbours_ang": "2 Ga at 2.448, 2 Ga at 2.464", "bader_charge_e": -0.71}], "cell_ang": [[3.994, 0.0, 0.0], [0.0, 6.589, 0.0], [-1.997, 0.0, 21.005]], "atoms_ang": ["Ga 0.000 6.579 1.050", "As 0.000 4.115 1.008", "Ga 1.997 3.284 2.155", "As 1.997 0.821 2.205", "Ga 1.997 6.579 4.523", "As 1.997 4.115 4.459", "Ga 0.000 3.284 5.594", "As 0.000 0.821 5.688", "Ga 0.000 6.579 8.032", "As 0.000 4.115 7.911", "Ga 1.997 3.284 9.058", "As 1.997 0.821 9.322", "Ga 0.000 6.579 11.698", "As 0.000 4.115 11.433", "Ga 1.997 3.284 12.724", "As 1.997 0.821 12.844", "Ga 1.997 6.579 15.161", "As 1.997 4.115 15.068", "Ga 0.000 3.284 16.232", "As 0.000 0.821 16.296", "Ga 0.000 6.579 18.600", "As 0.000 4.115 18.551", "Ga 1.997 3.284 19.705", "As 1.997 0.821 19.747"]}}, "free_path": {"highest_energy_mJ_per_m2": {"r2SCAN": 1057, "HSE06": 1050, "PBEsol": 1005, "LDA": 1089}, "agreement": "The methods agree on the sign. They span 84, or 8% of their mean size.", "its_share_of_the_vector": 0.5, "curve_r2SCAN": {"share_of_the_vector": [0.071, 0.143, 0.214, 0.286, 0.357, 0.429, 0.5, 0.571, 0.643, 0.714, 0.786, 0.857, 0.929], "energy_mJ_per_m2": [41.5, 166, 371, 642, 927, 1044, 1057, 1044, 927, 642, 371, 166, 41.5], "restoring_stress_GPa": [2.91, 5.8, 8.49, 10.26, 8.86, 1.08, 0.0, -1.08, -8.86, -10.26, -8.49, -5.8, -2.91], "expansion_along_the_normal_ang": [0.0, 0.01, 0.02, 0.06, 0.15, 0.55, 0.62, 0.55, 0.15, 0.06, 0.02, 0.01, 0.0], "move_to_the_side_ang": [0.0, 0.0, 0.0, 0.0, 0.0, 0.01, 0.0, 0.01, 0.0, 0.0, 0.0, 0.0, 0.0], "gap_on_the_mesh_eV": [1.47, 1.36, 1.09, 0.81, 0.66, 1.12, 1.16, 1.12, 0.66, 0.81, 1.09, 1.36, 1.47], "shortest_distance_across_the_plane_ang": ["Ga–As 2.46", "Ga–As 2.49", "As–Ga 2.54", "Ga–As 2.63", "Ga–As 2.83", "Ga–As 3.56", "Ga–As 3.81", "Ga–As 3.56", "Ga–As 2.83", "Ga–As 2.63", "As–Ga 2.54", "Ga–As 2.49", "Ga–As 2.46"]}, "at_the_highest_point_r2SCAN": {"on_the_coarser_mesh_mJ_per_m2": 1063, "nearest_inequivalent_atoms": [{"element": "Ga", "height_ang": -2.2, "neighbours_ang": "1 As at 2.375, 2 As at 2.436", "bader_charge_e": 0.71}, {"element": "As", "height_ang": -1.54, "neighbours_ang": "1 Ga at 2.375, 2 Ga at 2.470", "bader_charge_e": -0.68}, {"element": "As", "height_ang": 0.88, "neighbours_ang": "1 Ga at 2.374, 2 Ga at 2.470", "bader_charge_e": -0.68}, {"element": "Ga", "height_ang": 1.54, "neighbours_ang": "1 As at 2.374, 2 As at 2.436", "bader_charge_e": 0.71}, {"element": "Ga", "height_ang": 2.19, "neighbours_ang": "2 As at 2.470, 1 As at 2.477, 1 As at 2.524", "bader_charge_e": 0.74}, {"element": "As", "height_ang": 2.3, "neighbours_ang": "2 Ga at 2.436, 1 Ga at 2.482, 1 Ga at 2.524", "bader_charge_e": -0.75}], "cell_ang": [[3.994, 0.0, 0.0], [0.0, 6.589, 0.0], [-1.997, -0.001, 21.378]], "atoms_ang": ["Ga 0.000 6.607 0.860", "As 0.000 4.144 0.835", "Ga 1.997 3.308 1.983", "As 1.997 0.847 2.015", "Ga 1.997 6.617 4.331", "As 1.997 4.149 4.285", "Ga 0.000 3.307 5.425", "As 0.000 0.841 5.496", "Ga 0.000 6.692 7.860", "As 0.000 4.170 7.753", "Ga 1.997 3.000 8.511", "As 1.997 0.720 9.176", "Ga 0.000 6.292 12.256", "As 0.000 4.013 11.591", "Ga 1.997 3.396 12.906", "As 1.997 0.874 13.013", "Ga 1.997 6.600 15.341", "As 1.997 4.134 15.271", "Ga 0.000 3.321 16.435", "As 0.000 0.854 16.481", "Ga 0.000 6.602 18.783", "As 0.000 4.141 18.751", "Ga 1.997 3.312 19.906", "As 1.997 0.848 19.931"]}}, "perfect_crystal_r2SCAN": {"space_group": "P6_3mc (186)", "unstrained_cell_to_which_the_indices_refer": {"a_ang": 3.994, "b_ang": 3.994, "c_ang": 6.589, "alpha": 90.0, "beta": 90.0, "gamma": 120.0}, "bulk_modulus_at_fixed_shape_and_sites_GPa": 72, "unstrained_gap_eV": 0.96, "atoms": [{"element": "Ga", "neighbours_ang": "3 As at 2.451, 1 As at 2.463", "bader_charge_e": 0.78}, {"element": "As", "neighbours_ang": "3 Ga at 2.451, 1 Ga at 2.463", "bader_charge_e": -0.78}]}, "run_times": ["r²SCAN relaxation of the perfect crystal, in the DFT code (4 atoms): 16 s on 8 vCPUs (AMD EPYC).", "a search of paths of slip on the learned potential PET-MAD (16 atoms): 37 s on 16 vCPUs (Intel Xeon).", "r²SCAN single points of the perfect crystal, in the DFT code (24 atoms): 61 s on 8 vCPUs (AMD EPYC).", "r²SCAN relaxations and single points along a slip, in the DFT code, 3 runs (24 atoms): 324 to 3,098 s each on 16 vCPUs (AMD EPYC 9755, Intel Xeon).", "HSE06 single points on r²SCAN's structures, in the DFT code (24 atoms): 485 s on 16 vCPUs (AMD EPYC 9755).", "PBEsol search for the perfect crystal's volume, in the DFT code (4 atoms): 12 s on 8 vCPUs (Intel Xeon).", "PBEsol single points on r²SCAN's structures, in the DFT code (24 atoms): 159 s on 16 vCPUs (AMD EPYC 9755).", "LDA search for the perfect crystal's volume, in the DFT code (4 atoms): 10 s on 8 vCPUs (Intel Xeon).", "LDA single points on r²SCAN's structures, in the DFT code (24 atoms): 234 s on 16 vCPUs (AMD EPYC 9755)."]}